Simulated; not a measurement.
{"formula": "FeTc2O8", "space_group": "C2/m", "property": "band gap", "method": {"name": "HSE06, without phonons or spin–orbit coupling", "program": "dft", "known_error": "In our tests on 44 magnetic insulators of 3d metals, HSE06 missed the measured gap, mostly an edge of absorption, by 0.7 eV on average, and was usually too wide."}, "notes": ["The least direct gap is taken within one spin.", "HSE06's band edges were sought on its k-mesh, at points where the ground state's bands lie at or near their edges, and where its own levels pointed to a narrower gap. So a place that symmetry doesn't fix is usually taken from those bands, and is only rough.", "HSE06 can hold up moments and open a false gap in a compound that is really a metal, as many with one d electron or a mixed valence are.", "Coordinates of k are in the reciprocal axes of the conventional cell.", "The remaining notes are on the crystal's structure and ground state.", "Without a U, r²SCAN+rVV10 can turn an insulating oxide or halide with moments into a metal.", "r²SCAN+rVV10 can give a metal moments that are too large, or that the real one lacks, and can choose the wrong order."], "caution": "The crystal's structure or ground state is in some doubt; see the notes after the results.", "values": {"band_gap_eV": 0.64, "gap_type": "indirect", "valence_top_at": "near k = (0, 0.5, 0)", "conduction_bottom_at": "zone-boundary point k = (0, 0, 0.5)", "least_direct_gap_eV": 1.11, "least_direct_gap_at": "near k = (0, 0.4, 0.33)"}, "structure": {"cell": {"a": 9.575, "b": 5.698, "c": 5.718, "beta": 90.49}, "sites": [["Fe", "2a", 0, 0, 0], ["Tc", "4i", 0.3252, 0, 0.2945], ["O", "4i", 0.1456, 0, 0.2502], ["O", "4i", 0.3564, 0, 0.5861], ["O", "8j", 0.1053, 0.2511, 0.8343]], "relaxed_in": "r²SCAN+rVV10", "starting_structure": "a guess, made by putting other elements into another crystal's structure, and relaxing or resizing it with learned potentials"}, "ground_state": {"method": "r²SCAN+rVV10", "program": "dft", "energy_above_hull_meV_per_atom": 0, "band_gap_eV": 0.0, "magnetic_order": "ferromagnetic", "kind_of_order_is_decided_in_this_method": false}, "notes_on_the_results": {"notes": ["Both edges belong to the minority spin.", "The structure was relaxed as a metal's, since r²SCAN+rVV10 leaves it no gap.", "The remaining notes are on the crystal's structure and ground state.", "The crystal's relaxation moved far from the starting structure.", "The crystal's relaxation began in space group P-3m1 with 11 atoms in the primitive cell, and didn't keep that symmetry.", "The magnetic order is undecided, since the lowest states are too close to rank with confidence.", "The ground state's Fermi level lies about 0.6 eV above a gap of about 1.3 eV, with 1 electron between them for every 11 atoms."]}, "run_times": {"this_property": ["HSE06 single point with band energies, 2 runs (11 atoms, 90 k-points, bands at 7 k-points, spin-polarised): 43 to 51 s each on 16 vCPUs (AMD EPYC).", "PBEsol+U single point, 2 runs (11 atoms, 18 k-points, spin-polarised): 8 to 9 s each on 4 vCPUs (AMD EPYC).", "PBEsol+U search for the lowest filling of the orbitals (11 atoms, 18 k-points, spin-polarised, light settings): 28 s on 4 vCPUs (AMD EPYC).", "Together these used 28 vCPU-minutes."]}}